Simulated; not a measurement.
{"material": "P6₃mc MgTe(10-10) on Fm-3m RaF₂(111)", "family": "junctions of semiconductors and insulators", "design": {"substrate": "RaF2", "film": "MgTe", "fit": 1}, "method": "One abrupt interface between two stoichiometric slabs in vacuum, at 0 K, with the film strained to the substrate. Indices are on the axes of each space group's standard setting. Each crystal was relaxed beforehand in r²SCAN+rVV10 in VASP. The learned potential PET-MAD ranked its faces and endings, and with D3 chose the arrangement, and but for magnetic metals and some other magnets set the film's thinning and inner displacements and each slab's far face, which DFT holds as they are. r²SCAN+rVV10 in our DFT code (PAW, 480 eV, dipole correction) relaxed up to 6 Å on each side of the interface, and the same atoms of each slab alone, for up to three pairs of endings. The values are those of the pair with the highest work of separation less the cost of its two cuts, which is the potential's less what the bare slabs gain in DFT. Band edges are those of the unstrained bulk crystals in HSE06, plus any spin–orbit shift from r²SCAN in VASP, lined up by the atoms' potentials in each slab's middle, and followed to the interface along any field there.", "check_against_measurements": {"summary": "The valence offsets were compared with published measurements on 103 pairs, whatever face was measured, and the conduction offsets on 40, many of them derived from measured gaps. They were 0.91 and 0.93 eV off (root mean square). Half of the valence offsets were within 0.38 eV, but 19 missed by over 1 eV, and the worst by 3.9 eV. Sorted afterwards, those with a face that is said to be made neutral by a partly filled plane, or with a warning of a field, did no better than predicting no change, and those with a gap of over 6 eV were about 1.2 eV off. The work and the dipole are unchecked. About a fifth of the library was added after this comparison: most of its magnets, ordered alloys and semimetals, every crystal of over 24 atoms, and those with Pr, Nd or a noble gas.", "properties": {"valence offset": {"bar": "missed, with a mean error in a change of 0.92 eV, against a bar of 0.35 and 1.76 for predicting no change", "least_change_taken_as_resolved": "0.95 eV"}, "conduction offset": {"bar": "missed, with a mean error in a change of 0.70 eV, against a bar of 0.35 and 1.42 for predicting no change", "least_change_taken_as_resolved": "0.95 eV"}}}, "warnings": ["Nothing tests how far the two crystals would react in time, or whether this interface could be grown. Other faces, endings or oxygen contents can give very different values."], "substrate": {"formula": "RaF2", "space_group": "Fm-3m", "lattice_lengths_A": [6.355, 6.355, 6.355], "face": "(111)", "cells_in_the_ending": 1, "outer_planes_before_relaxing": "F, Ra at 0.9 Å, F at 1.8 Å", "on_the_relaxed_bare_face": "each element's outermost atom lies at a depth of 0.0 Å for F and 0.8 Å for Ra", "hse06_gap_eV": 7.8, "r2scan_rvv10_gap_without_spin_orbit_coupling_eV": 6.5, "spin_orbit_coupling_included": true, "bare_ionisation_energy_eV": 8.53, "bare_electron_affinity_eV": 0.73}, "film": {"formula": "MgTe", "space_group": "P6_3mc", "lattice_lengths_A": [4.554, 4.554, 7.436], "face": "(10-10)", "cells_in_the_ending": 1, "outer_planes_before_relaxing": "MgTe, MgTe at 1.3 Å", "on_the_relaxed_bare_face": "each element's outermost atom lies at a depth of 0.0 Å for Te and 0.8 Å for Mg", "note": "The lattice lengths are the unstrained crystal's, and the bare levels the strained film's.", "hse06_gap_eV": 3.11, "r2scan_rvv10_gap_without_spin_orbit_coupling_eV": 3.15, "spin_orbit_coupling_included": true, "bare_ionisation_energy_eV": 6.31, "bare_electron_affinity_eV": 3.19}, "fit": "1 cell of MgTe(10-10) on 2 of RaF₂(111), with [1-210] along [10-1], in 35.0 Å² and 50 atoms; the film is strained by +4.7% and −1.3% in the plane and −1.2% along its normal", "values": {"valence_offset_eV": 3.57, "conduction_offset_eV": -1.12, "work_of_separation_J_per_m2": 0.82, "shortest_distance_across_A": 1.9, "interface_dipole_eV": 1.34, "alignment": "straddling (type I), with the lower conduction edge in MgTe and the higher valence edge in MgTe"}, "standard_errors": {}, "definitions": {"valence_offset_eV": "The film's valence edge less the substrate's.", "conduction_offset_eV": "The film's conduction edge less the substrate's.", "work_of_separation_J_per_m2": "The energy to part the interface into two relaxed slabs, with the film still strained.", "shortest_distance_across_A": "The shortest distance between an atom of the substrate and one of the film.", "interface_dipole_eV": "How far joining raises the film's levels against the substrate's, from where a common vacuum level puts them."}, "search": ["the learned potential PET-MAD, with D3's dispersion, relaxed 32 placings, and has a work of separation of 0.99 J/m² for this one", "RaF₂ ends, before relaxing and in one cell of its face, in F, Ra at 0.9 Å, F at 1.8 Å", "MgTe ends, before relaxing and in one cell of its face, in MgTe, MgTe at 1.3 Å"], "other_endings": [], "bonding": "shortest distance across 1.90 Å (Mg–F, the film's atom first); contacts within 1.17 times their covalent radii and 0.7 Å of both atoms' shortest: Mg–F 2.9 per nm² at 1.90 Å, Te–Ra 8.6 per nm² at 3.78–4.02 Å", "structure": {"cell_A": [[4.494, 0.0, 0.0], [0.0, 7.783, 0.0], [0.0, 0.0, 50.4]], "symbols": "F Ra F F Ra F F Ra F F Ra F F Ra F F Ra F F Ra F F Ra F F Ra F F Ra F Mg Te Mg Te Mg Te Mg Te Mg Te Mg Te Mg Te Mg Te Mg Te Mg Te", "substrate_atoms": 30, "positions_from_the_learned_potential_A": [[2.24, 1.29, 7.46], [4.48, 2.59, 8.21], [4.48, 7.78, 9.23], [0.0, 2.6, 10.99], [0.0, 0.0, 12.0], [2.25, 1.3, 12.91], [0.0, 0.0, 14.75], [2.25, 1.3, 15.67], [0.0, 2.59, 16.58], [2.25, 1.3, 18.42], [4.49, 2.59, 19.42], [0.0, 7.75, 20.3], [0.0, 2.98, 22.09], [4.49, 0.06, 23.1], [2.25, 1.29, 22.17], [4.48, 5.18, 7.46], [2.23, 6.48, 8.21], [2.24, 3.89, 9.23], [2.25, 6.49, 10.99], [2.25, 3.89, 12.0], [4.49, 5.19, 12.91], [2.25, 3.89, 14.75], [0.0, 5.19, 15.67], [2.25, 6.49, 16.58], [0.0, 5.19, 18.42], [2.24, 6.48, 19.41], [2.24, 3.92, 20.29], [2.26, 6.33, 22.2], [2.25, 3.86, 23.14], [0.0, 5.32, 24.26], [2.25, 1.03, 42.09], [2.25, 6.28, 42.94], [0.01, 5.47, 41.55], [0.01, 2.52, 41.45], [0.0, 1.54, 38.81], [0.01, 6.49, 38.88], [2.25, 5.48, 37.56], [2.25, 2.63, 37.56], [2.25, 1.58, 34.97], [2.25, 6.52, 34.96], [0.01, 5.48, 33.66], [0.0, 2.63, 33.67], [0.01, 1.58, 31.07], [0.01, 6.52, 31.07], [2.25, 5.48, 29.79], [2.26, 2.65, 29.8], [2.26, 1.43, 27.34], [2.25, 6.4, 27.06], [0.0, 5.08, 26.16], [0.01, 2.3, 25.96]], "relaxed_positions_A": [[2.24, 1.29, 7.46], [4.48, 2.59, 8.21], [4.48, 7.78, 9.23], [0.0, 2.6, 10.99], [0.0, 0.0, 12.0], [2.25, 1.3, 12.91], [0.0, 0.0, 14.75], [2.25, 1.3, 15.67], [0.0, 2.59, 16.58], [2.25, 1.3, 18.42], [4.49, 2.6, 19.34], [-0.0, 7.78, 20.26], [0.0, 2.78, 22.05], [4.49, 0.01, 22.95], [2.25, 1.25, 23.16], [4.48, 5.18, 7.46], [2.23, 6.48, 8.21], [2.24, 3.89, 9.23], [2.25, 6.49, 10.99], [2.25, 3.89, 12.0], [4.49, 5.19, 12.91], [2.25, 3.89, 14.75], [0.0, 5.19, 15.67], [2.25, 6.49, 16.58], [0.0, 5.19, 18.42], [2.25, 6.48, 19.34], [2.25, 3.88, 20.29], [2.25, 6.34, 22.08], [2.25, 3.83, 23.02], [-0.0, 5.34, 24.27], [2.25, 0.77, 42.19], [2.25, 6.02, 43.04], [0.0, 5.21, 41.65], [0.0, 2.26, 41.56], [-0.0, 1.28, 38.91], [0.0, 6.22, 38.98], [2.25, 5.21, 37.66], [2.24, 2.37, 37.66], [2.25, 1.32, 35.07], [2.25, 6.26, 35.06], [-0.0, 5.21, 33.76], [-0.0, 2.37, 33.77], [-0.0, 1.32, 31.17], [0.0, 6.26, 31.17], [2.25, 5.22, 29.85], [2.25, 2.38, 29.9], [2.25, 1.37, 27.3], [2.25, 6.27, 27.23], [-0.0, 5.04, 26.14], [-0.0, 2.27, 25.97]], "largest_force_eV_per_A": 0.07}, "run_times": ["structure search with the learned potential PET-MAD and D3 (50 atoms): 92 s on 16 vCPUs (AMD EPYC).", "r²SCAN+rVV10 potentials and edges of a bulk crystal in our DFT code (3 atoms): 5 s on 16 vCPUs (AMD EPYC).", "HSE06 band edges of a bulk crystal in our DFT code (3 atoms): 33 s on 16 vCPUs (AMD EPYC).", "r²SCAN+rVV10 potentials and edges of a bulk crystal in our DFT code (4 atoms): 13 s on 16 vCPUs (AMD EPYC).", "HSE06 band edges of a bulk crystal in our DFT code (4 atoms): 11 s on 16 vCPUs (AMD EPYC).", "r²SCAN+rVV10 relaxation of a slab in our DFT code, 2 runs (30 to 50 atoms): 212 to 858 s each on 16 vCPUs (Intel Xeon).", "r²SCAN+rVV10 single point of a slab in our DFT code, 2 runs (30 to 50 atoms): 56 to 391 s each on 16 vCPUs (Intel Xeon).", "r²SCAN+rVV10 relaxation of a slab in our DFT code (20 atoms): 12 s on 16 vCPUs (AMD EPYC).", "r²SCAN+rVV10 single point of a slab in our DFT code (20 atoms): 30 s on 16 vCPUs (Intel Xeon)."]}